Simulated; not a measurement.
{"series": "Ti clusters on bare NiAl(110)", "what_changes": "the number of atoms", "about": "These values are gathered from the members' own records, and the series may have further members that aren't given here. A pair of members is compared in the methods that have both. The methods disagree on it if two put it in opposite orders, each by more than any stated margin, and it's otherwise too close to tell if one is within that margin. Signs are counted likewise. A percentage is null where the mean size is within the margin. Agreement between methods doesn't show that they're right.", "quantities": [{"quantity": "binding of the last atom, against a lone adatom, in eV", "methods_and_checks": ["Slab DFT in our DFT code, on the lowest flat and heaped clusters that a search with learned potentials and DFT found. Each semilocal method relaxed those, and any hybrid's or VASP's values are single points. A positive binding is a gain. One that breaks or much stretches a bond of the slab counts as reacted, and is used only where no other was found, or where most clusters react. A cluster is heaped if an atom sits on top of others, or stands over 1.2 Å above one and clearly further from the slab, so an upright one counts. Any other is called flat, and can be tilted, puckered or even three-dimensional. Either may be a saddle. This method missed our own marks against measurements. In r²SCAN+rVV10, dimers' binding on metals had a median error of 47% (0.09 eV; always guessing the measured median gives 34%), too strong in 6 of 14, with the right sign in 10 of 11 changes over 0.1 eV. Lone atoms' binding, nearly all on metals, had a median error of 26% (0.53 eV; always guessing the measured median gives 15%), too strong in 21 of 26, with the right sign in 48 of 62 changes over 0.1 eV. Whether the flat cluster of six is the lower gave the observed wetting in 50 of 59 pairs, and wrongly said 'wets' in 9 and 'does not wet' in 0, while guessing that metals alone are wetted gets 50. No nitride, silica or passivated face was among these. The search can miss a form's lowest cluster, and the slab, its mesh or a sheet's cell can be too small. A search of twice the effort from another seed, on 25 random pairs whose surface mostly stays intact, ended over 0.1 eV lower for 8 of 129 structures and as much higher for 1 (by at most 1.2 eV, or 11% of that one's binding against free atoms). It found 6 forms that the first hadn't, and missed 3. With a denser mesh (and a metal one layer thicker) or a wider sheet, the binding per atom of 12 clusters of four against free atoms moved by at most 0.09 eV (2%). Heaped less flat moved by at most 0.11 eV (10% of its mean size), but for one case whose new search missed the lowest heap, by 2.0 eV."], "members": [{"member": "2 atoms", "r²SCAN+rVV10": -0.03, "RPBE": 0.25}, {"member": "3 atoms", "r²SCAN+rVV10": 0.6, "RPBE": 0.88}, {"member": "4 atoms", "r²SCAN+rVV10": 0.52, "RPBE": 0.68}], "agreement": {"margin": 0.05, "RPBE against r²SCAN+rVV10": {"on_each_member's_sign": {"agree": 2, "disagree": 0, "too_close_to_tell": 1}, "on_each_pair's_order": {"agree": 3, "disagree": 0}, "mean_difference": 0.24, "mean_absolute_difference_as_percent_of_the_mean_size": 62.6, "mean_absolute_difference_in_changes_between_members_as_percent_of_their_mean_size": 19.0}}}, {"quantity": "energy per atom over the bulk metal, in eV", "methods_and_checks": ["Slab DFT in our DFT code, on the lowest flat and heaped clusters that a search with learned potentials and DFT found. Each semilocal method relaxed those, and any hybrid's or VASP's values are single points. A positive binding is a gain. One that breaks or much stretches a bond of the slab counts as reacted, and is used only where no other was found, or where most clusters react. A cluster is heaped if an atom sits on top of others, or stands over 1.2 Å above one and clearly further from the slab, so an upright one counts. Any other is called flat, and can be tilted, puckered or even three-dimensional. Either may be a saddle. This method missed our own marks against measurements. In r²SCAN+rVV10, dimers' binding on metals had a median error of 47% (0.09 eV; always guessing the measured median gives 34%), too strong in 6 of 14, with the right sign in 10 of 11 changes over 0.1 eV. Lone atoms' binding, nearly all on metals, had a median error of 26% (0.53 eV; always guessing the measured median gives 15%), too strong in 21 of 26, with the right sign in 48 of 62 changes over 0.1 eV. Whether the flat cluster of six is the lower gave the observed wetting in 50 of 59 pairs, and wrongly said 'wets' in 9 and 'does not wet' in 0, while guessing that metals alone are wetted gets 50. No nitride, silica or passivated face was among these. The search can miss a form's lowest cluster, and the slab, its mesh or a sheet's cell can be too small. A search of twice the effort from another seed, on 25 random pairs whose surface mostly stays intact, ended over 0.1 eV lower for 8 of 129 structures and as much higher for 1 (by at most 1.2 eV, or 11% of that one's binding against free atoms). It found 6 forms that the first hadn't, and missed 3. With a denser mesh (and a metal one layer thicker) or a wider sheet, the binding per atom of 12 clusters of four against free atoms moved by at most 0.09 eV (2%). Heaped less flat moved by at most 0.11 eV (10% of its mean size), but for one case whose new search missed the lowest heap, by 2.0 eV."], "members": [{"member": "2 atoms", "r²SCAN+rVV10": 0.99, "RPBE": 1.1}, {"member": "3 atoms", "r²SCAN+rVV10": 0.79, "RPBE": 0.84}, {"member": "4 atoms", "r²SCAN+rVV10": 0.7, "RPBE": 0.77}], "agreement": {"margin": 0.04, "RPBE against r²SCAN+rVV10": {"on_each_member's_sign": {"agree": 3, "disagree": 0}, "on_each_pair's_order": {"agree": 3, "disagree": 0}, "mean_difference": 0.0767, "mean_absolute_difference_as_percent_of_the_mean_size": 9.3, "mean_absolute_difference_in_changes_between_members_as_percent_of_their_mean_size": 20.7}}}]}